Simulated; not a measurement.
{"material": "P6₃/mmc BN(0001) on P-3m1 Pd₃P₂S₈(0001)", "family": "junctions of semiconductors and insulators", "design": {"substrate": "Pd3P2S8", "film": "BN", "fit": 1}, "method": "One abrupt interface between two stoichiometric slabs in vacuum, at 0 K, with the film strained to the substrate. Indices are on the axes of each space group's standard setting. Each crystal was relaxed beforehand in r²SCAN+rVV10 in VASP. The learned potential PET-MAD ranked its faces and endings, and with D3 chose the arrangement, and but for magnetic metals and some other magnets set the film's thinning and inner displacements and each slab's far face, which DFT holds as they are. r²SCAN+rVV10 in our DFT code (PAW, 480 eV, dipole correction) relaxed up to 6 Å on each side of the interface, and the same atoms of each slab alone, for up to three pairs of endings. The values are those of the pair with the highest work of separation less the cost of its two cuts, which is the potential's less what the bare slabs gain in DFT. Band edges are those of the unstrained bulk crystals in HSE06, plus any spin–orbit shift from r²SCAN in VASP, lined up by the atoms' potentials in each slab's middle, and followed to the interface along any field there.", "check_against_measurements": {"summary": "The valence offsets were compared with published measurements on 103 pairs, whatever face was measured, and the conduction offsets on 40, many of them derived from measured gaps. They were 0.91 and 0.93 eV off (root mean square). Half of the valence offsets were within 0.38 eV, but 19 missed by over 1 eV, and the worst by 3.9 eV. Sorted afterwards, those with a face that is said to be made neutral by a partly filled plane, or with a warning of a field, did no better than predicting no change, and those with a gap of over 6 eV were about 1.2 eV off. The work and the dipole are unchecked. About a fifth of the library was added after this comparison: most of its magnets, ordered alloys and semimetals, every crystal of over 24 atoms, and those with Pr, Nd or a noble gas.", "properties": {"valence offset": {"bar": "missed, with a mean error in a change of 0.92 eV, against a bar of 0.35 and 1.76 for predicting no change", "least_change_taken_as_resolved": "0.95 eV"}, "conduction offset": {"bar": "missed, with a mean error in a change of 0.70 eV, against a bar of 0.35 and 1.42 for predicting no change", "least_change_taken_as_resolved": "0.95 eV"}}}, "warnings": ["Nothing tests how far the two crystals would react in time, or whether this interface could be grown. Other faces, endings or oxygen contents can give very different values."], "substrate": {"formula": "Pd3P2S8", "space_group": "P-3m1", "lattice_lengths_A": [6.863, 6.863, 7.261], "face": "(0001)", "cells_in_the_ending": 1, "outer_planes_before_relaxing": "S, P at 1.9 Å, S₃ at 3.0 Å", "on_the_relaxed_bare_face": "each element's outermost atom lies at a depth of 0.0 Å for S, 1.9 Å for P and 4.3 Å for Pd", "hse06_gap_eV": 2.52, "r2scan_rvv10_gap_without_spin_orbit_coupling_eV": 1.69, "spin_orbit_coupling_included": true, "bare_ionisation_energy_eV": 7.01, "bare_electron_affinity_eV": 4.49}, "film": {"formula": "BN", "space_group": "P6_3/mmc", "lattice_lengths_A": [2.502, 2.502, 6.471], "face": "(0001)", "cells_in_the_ending": 1, "outer_planes_before_relaxing": "BN, BN at 3.2 Å", "on_the_relaxed_bare_face": "each element's outermost atom lies at a depth of 0.0 Å for N and 0.0 Å for B", "note": "The lattice lengths are the unstrained crystal's, and the bare levels the strained film's.", "hse06_gap_eV": 5.52, "r2scan_rvv10_gap_without_spin_orbit_coupling_eV": 4.72, "spin_orbit_coupling_included": false, "bare_ionisation_energy_eV": 7.12, "bare_electron_affinity_eV": 1.61}, "fit": "7 cells of BN(0001) on 1 of Pd₃P₂S₈(0001), with [1-540] along [11-20], in 40.8 Å² and 123 atoms; the film is strained by +3.7% and +3.7% in the plane and +0.4% along its normal", "values": {"valence_offset_eV": -0.17, "conduction_offset_eV": 2.83, "work_of_separation_J_per_m2": 0.13, "shortest_distance_across_A": 3.15, "interface_dipole_eV": -0.06, "alignment": "straddling (type I), with the lower conduction edge in Pd₃P₂S₈ and the higher valence edge in Pd₃P₂S₈"}, "standard_errors": {}, "definitions": {"valence_offset_eV": "The film's valence edge less the substrate's.", "conduction_offset_eV": "The film's conduction edge less the substrate's.", "work_of_separation_J_per_m2": "The energy to part the interface into two relaxed slabs, with the film still strained.", "shortest_distance_across_A": "The shortest distance between an atom of the substrate and one of the film.", "interface_dipole_eV": "How far joining raises the film's levels against the substrate's, from where a common vacuum level puts them."}, "search": ["the learned potential PET-MAD, with D3's dispersion, relaxed 32 placings, and has a work of separation of 0.13 J/m² for this one", "Pd₃P₂S₈ ends, before relaxing and in one cell of its face, in S, P at 1.9 Å, S₃ at 3.0 Å", "BN ends, before relaxing and in one cell of its face, in BN, BN at 3.2 Å"], "other_endings": [], "bonding": "shortest distance across 3.15 Å (N–S, the film's atom first); contacts within 1.17 times their covalent radii and 0.7 Å of both atoms' shortest: none", "structure": {"cell_A": [[6.863, 0.0, 0.0], [-3.432, 5.944, 0.0], [0.0, 0.0, 57.6]], "symbols": "S P S S S Pd Pd Pd S S S P S S P S S S Pd Pd Pd S S S P S S P S S S Pd Pd Pd S S S P S B N B N B N B N B N B N B N B N B N B N B N B N B N B N B N B N B N B N B N B N B N B N B N B N B N B N B N B N B N B N B N B N B N B N B N B N B N B N B N B N B N B N", "substrate_atoms": 39, "positions_from_the_learned_potential_A": [[3.43, 1.98, 7.26], [3.43, 1.99, 9.15], [3.43, 3.82, 10.22], [1.84, 1.07, 10.22], [5.02, 1.07, 10.22], [-1.71, 2.98, 11.58], [1.71, 2.98, 11.58], [3.43, 0.0, 11.58], [0.0, 2.13, 12.93], [1.58, 4.88, 12.93], [-1.59, 4.88, 12.93], [-0.0, 3.96, 13.99], [3.43, 1.98, 14.52], [-0.0, 3.96, 15.9], [3.43, 1.98, 16.42], [3.43, 3.81, 17.48], [1.85, 1.07, 17.48], [5.02, 1.07, 17.48], [5.15, 2.97, 18.84], [1.72, 2.97, 18.84], [3.43, 0.0, 18.84], [-0.0, 2.13, 20.2], [1.59, 4.88, 20.2], [-1.59, 4.88, 20.2], [-0.0, 3.96, 21.25], [3.43, 1.98, 21.78], [-0.0, 3.96, 23.16], [3.43, 1.98, 23.68], [3.43, 3.81, 24.75], [1.84, 1.06, 24.74], [5.02, 1.06, 24.75], [5.14, 2.96, 26.1], [1.72, 2.97, 26.1], [3.43, 0.0, 26.1], [-0.0, 2.12, 27.45], [1.58, 4.88, 27.46], [-1.59, 4.88, 27.45], [-0.0, 3.95, 28.5], [-0.01, 3.95, 30.41], [2.38, 4.83, 50.34], [5.32, 0.31, 50.34], [5.31, 0.3, 46.94], [2.37, 4.83, 46.94], [2.37, 4.83, 43.52], [5.31, 0.3, 43.52], [5.31, 0.3, 40.27], [2.37, 4.83, 40.27], [2.38, 4.83, 36.86], [5.32, 0.3, 36.86], [5.33, 0.3, 33.49], [2.39, 4.83, 33.49], [3.85, 0.59, 50.34], [3.36, 2.0, 50.34], [3.35, 2.0, 46.94], [3.84, 0.58, 46.94], [3.84, 0.59, 43.52], [3.35, 2.0, 43.52], [3.35, 2.0, 40.27], [3.84, 0.59, 40.27], [3.85, 0.59, 36.86], [3.36, 2.0, 36.86], [3.37, 2.0, 33.49], [3.86, 0.58, 33.49], [-0.07, 3.98, 50.34], [-0.56, 5.4, 50.34], [-0.57, 5.39, 46.94], [-0.08, 3.98, 46.94], [-0.08, 3.98, 43.52], [-0.57, 5.4, 43.52], [-0.57, 5.4, 40.27], [-0.08, 3.98, 40.27], [-0.07, 3.98, 36.86], [-0.56, 5.4, 36.87], [-0.55, 5.39, 33.5], [-0.06, 3.98, 33.52], [1.89, 2.29, 50.34], [1.4, 3.7, 50.34], [1.39, 3.69, 46.94], [1.88, 2.28, 46.94], [1.88, 2.29, 43.52], [1.39, 3.7, 43.52], [1.39, 3.7, 40.27], [1.88, 2.29, 40.27], [1.89, 2.28, 36.86], [1.4, 3.7, 36.86], [1.41, 3.69, 33.5], [1.9, 2.28, 33.49], [-2.03, 5.68, 50.34], [0.91, 1.15, 50.34], [0.9, 1.15, 46.94], [-2.04, 5.67, 46.94], [-2.04, 5.68, 43.52], [0.9, 1.15, 43.52], [0.9, 1.15, 40.27], [-2.04, 5.68, 40.27], [-2.03, 5.68, 36.86], [0.91, 1.15, 36.86], [0.92, 1.15, 33.49], [-2.02, 5.68, 33.49], [4.34, 3.14, 50.34], [3.85, 4.55, 50.34], [3.84, 4.54, 46.94], [4.33, 3.13, 46.94], [4.33, 3.13, 43.52], [3.84, 4.55, 43.52], [3.84, 4.55, 40.27], [4.33, 3.13, 40.27], [4.34, 3.13, 36.86], [3.85, 4.55, 36.87], [3.86, 4.54, 33.49], [4.35, 3.13, 33.49], [-0.56, 1.44, 50.34], [-1.05, 2.85, 50.34], [-1.06, 2.84, 46.94], [-0.57, 1.43, 46.94], [-0.57, 1.44, 43.52], [-1.06, 2.85, 43.52], [-1.06, 2.85, 40.27], [-0.57, 1.44, 40.27], [-0.56, 1.44, 36.86], [-1.05, 2.85, 36.86], [-1.04, 2.85, 33.5], [-0.55, 1.43, 33.49]], "relaxed_positions_A": [[3.43, 1.98, 7.26], [3.43, 1.99, 9.15], [3.43, 3.82, 10.22], [1.84, 1.07, 10.22], [5.02, 1.07, 10.22], [-1.71, 2.98, 11.58], [1.71, 2.98, 11.58], [3.43, 0.0, 11.58], [0.0, 2.13, 12.93], [1.58, 4.88, 12.93], [-1.59, 4.88, 12.93], [0.0, 3.96, 13.99], [3.43, 1.98, 14.52], [0.0, 3.96, 15.9], [3.43, 1.98, 16.42], [3.43, 3.81, 17.48], [1.85, 1.07, 17.48], [5.02, 1.07, 17.48], [5.15, 2.97, 18.84], [1.72, 2.97, 18.84], [3.43, 0.0, 18.84], [0.0, 2.13, 20.2], [1.59, 4.88, 20.2], [-1.59, 4.88, 20.2], [0.0, 3.96, 21.25], [3.43, 1.98, 21.78], [0.0, 3.96, 23.16], [3.43, 1.98, 23.68], [3.43, 3.82, 24.74], [1.84, 1.06, 24.74], [5.02, 1.06, 24.74], [5.15, 2.97, 26.09], [1.71, 2.97, 26.09], [3.43, -0.0, 26.09], [-0.0, 2.13, 27.46], [1.58, 4.88, 27.46], [-1.59, 4.88, 27.46], [-0.0, 3.96, 28.53], [-0.01, 3.96, 30.43], [2.39, 4.83, 50.15], [5.33, 0.3, 50.15], [5.32, 0.3, 46.75], [2.38, 4.82, 46.75], [2.38, 4.83, 43.33], [5.32, 0.3, 43.33], [5.32, 0.3, 40.09], [2.38, 4.83, 40.09], [2.38, 4.83, 36.83], [5.32, 0.3, 36.83], [5.33, 0.29, 33.55], [2.39, 4.82, 33.55], [3.86, 0.59, 50.15], [3.37, 2.0, 50.15], [3.36, 1.99, 46.75], [3.85, 0.58, 46.75], [3.85, 0.59, 43.33], [3.36, 2.0, 43.33], [3.36, 2.0, 40.09], [3.85, 0.59, 40.09], [3.85, 0.58, 36.83], [3.36, 2.0, 36.83], [3.37, 1.99, 33.55], [3.86, 0.58, 33.55], [-0.06, 3.98, 50.15], [-0.55, 5.4, 50.15], [-0.56, 5.39, 46.75], [-0.07, 3.97, 46.75], [-0.07, 3.98, 43.33], [-0.56, 5.4, 43.33], [-0.56, 5.4, 40.09], [-0.07, 3.98, 40.09], [-0.07, 3.98, 36.83], [-0.56, 5.39, 36.83], [-0.55, 5.39, 33.56], [-0.06, 3.97, 33.58], [1.9, 2.28, 50.15], [1.41, 3.7, 50.15], [1.4, 3.69, 46.75], [1.89, 2.28, 46.75], [1.89, 2.28, 43.33], [1.4, 3.7, 43.33], [1.4, 3.7, 40.09], [1.89, 2.28, 40.09], [1.89, 2.28, 36.83], [1.4, 3.69, 36.83], [1.41, 3.69, 33.56], [1.9, 2.28, 33.55], [-2.02, 5.68, 50.15], [0.92, 1.15, 50.15], [0.91, 1.15, 46.75], [-2.03, 5.67, 46.75], [-2.03, 5.68, 43.33], [0.91, 1.15, 43.33], [0.91, 1.15, 40.09], [-2.03, 5.68, 40.09], [-2.03, 5.68, 36.83], [0.91, 1.15, 36.83], [0.92, 1.14, 33.55], [-2.02, 5.67, 33.55], [4.35, 3.13, 50.15], [3.86, 4.55, 50.15], [3.85, 4.54, 46.75], [4.34, 3.13, 46.75], [4.34, 3.13, 43.33], [3.85, 4.55, 43.33], [3.85, 4.55, 40.09], [4.34, 3.13, 40.09], [4.34, 3.13, 36.83], [3.85, 4.54, 36.83], [3.86, 4.54, 33.55], [4.35, 3.12, 33.55], [-0.55, 1.44, 50.15], [-1.04, 2.85, 50.15], [-1.05, 2.84, 46.75], [-0.56, 1.43, 46.75], [-0.56, 1.43, 43.33], [-1.05, 2.85, 43.33], [-1.05, 2.85, 40.09], [-0.56, 1.43, 40.09], [-0.56, 1.43, 36.83], [-1.05, 2.85, 36.83], [-1.05, 2.84, 33.56], [-0.55, 1.43, 33.55]], "largest_force_eV_per_A": 0.046}, "notes_on_the_results": {"warnings": ["In the slab of BN, the elements' potentials have shifted from the bulk's by amounts that differ by 0.34 eV, and their mean places its edges."]}, "run_times": ["structure search with the learned potential PET-MAD and D3 (123 atoms): 367 s on 16 vCPUs (Intel Xeon).", "r²SCAN+rVV10 potentials and edges of a bulk crystal in our DFT code, 2 runs (4 to 13 atoms): 3 to 12 s each on 16 vCPUs (AMD EPYC, Intel Xeon).", "HSE06 band edges of a bulk crystal in our DFT code, 2 runs (4 to 13 atoms): 4 to 12 s each on 16 vCPUs (AMD EPYC).", "r²SCAN+rVV10 relaxation of a slab in our DFT code, 3 runs (39 to 123 atoms): 47 to 455 s each on 16 vCPUs (AMD EPYC).", "r²SCAN+rVV10 single point of a slab in our DFT code, 3 runs (39 to 123 atoms): 20 to 88 s each on 16 vCPUs (AMD EPYC)."]}